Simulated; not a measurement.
{"material": "Fd-3m ZrW₂(111) on F-43m InSb(111)A", "family": "metals on semiconductors and insulators", "design": {"substrate": "InSb", "film": "ZrW2", "fit": 1}, "method": "One abrupt interface between two stoichiometric slabs in vacuum, at 0 K, with the film strained to the substrate. Indices are on the axes of each space group's standard setting. Each crystal was relaxed beforehand in r²SCAN+rVV10 in VASP. The learned potential PET-MAD ranked its faces and endings, and with D3 chose the arrangement, and but for magnetic metals and some other magnets set the film's thinning and inner displacements and each slab's far face, which DFT holds as they are. r²SCAN+rVV10 in our DFT code (PAW, 480 eV, dipole correction) relaxed up to 6 Å on each side of the interface, and the same atoms of each slab alone, for up to three pairs of endings. The values are those of the pair with the highest work of separation less the cost of its two cuts, which is the potential's less what the bare slabs gain in DFT. Band edges are those of the unstrained bulk crystals in HSE06, plus any spin–orbit shift from r²SCAN in VASP, lined up by the atoms' potentials in each slab's middle, and followed to the interface along any field there.", "check_against_measurements": {"summary": "The barriers were compared with published measurements on 249 pairs, whatever face was measured and with a pair's two barriers related by its measured gap, and were 0.45 eV off for electrons and 0.53 for holes (root mean square), with the largest misses on wide gaps. Their differences between two substrates under one metal beat predicting none, though for electrons only narrowly without the gaps of over 5 eV, but those between two metals on one substrate didn't: they were 0.44 eV off against 0.38, though 70% of those measured at 0.2 eV or more had the right sign. The works were compared with those of 62 pairs, mostly from liquid drops on ceramics or glass and then raised by 28% (the median by which the solid metals' calculated surface energies exceed their liquids' measured surface tensions), and were 0.76 J/m² too high on average, most of all on nitrides, SiC and diamond, and their differences were worse than predicting none (1.04 against 0.54 J/m²). The dipole is unchecked. Where two metals' barriers were calculated to differ by 0.65 eV or more, the measured difference was typically a third of that, so a ranking of metals is the calculation's, and may not hold in real contacts. The 25 electron barriers that were calculated at 0.6 eV or less, with 1.5 eV or more for holes, were 0.5 eV too low on average. About a fifth of the library was added after this comparison: most of its magnets, ordered alloys and semimetals, every crystal of over 24 atoms, and those with Pr, Nd or a noble gas. Eleven electron barriers with those metals, seven of them Cr's, were then 0.77 eV off, or 0.43 without Cr on BN, which was 2.2 eV too low. Three more were stopped unfinished.", "properties": {"electron barrier": {"bar": "missed, with an error in a change of substrate of 0.63 eV, against a bar of 0.40 and 1.31 for predicting no change", "least_change_taken_as_resolved": "0.65 eV"}, "hole barrier": {"bar": "missed, with an error in a change of substrate of 0.80 eV, against a bar of 0.40 and 1.71 for predicting no change", "least_change_taken_as_resolved": "0.8 eV"}}, "failed": {"a barrier's change between two metals on one substrate": "an error of 0.44 eV, against a bar of 0.40 and 0.38 for predicting no change", "work of separation": "an error in a change of 1.04 J/m², against a bar of 0.45 and 0.54 for predicting no change"}}, "known_limit": "Against measurements of liquid metals on crystals with a gap, this method's works of separation did worse than predicting no change. They are those of ideal, clean faces, and can be many times the measured ones, above all on diamond, SiC and nitrides. Our DFT code often warns that a k-mesh, which is shifted off Γ, lacks the crystal's symmetry. For 107 bulk crystals with that warning, the HSE06 gaps were within 0.1 eV of VASP's. Its effect on the slabs is untested.", "warnings": ["Nothing tests how far the two crystals would react in time, or whether this interface could be grown. Other faces, endings or oxygen contents can give very different values."], "caution": "Some of these results are doubtful; see the notes after them.", "substrate": {"formula": "InSb", "space_group": "F-43m", "lattice_lengths_A": [6.528, 6.528, 6.528], "face": "(111)A", "cells_in_the_ending": 4, "outer_planes_before_relaxing": "In₃, Sb₄ at 0.9 Å", "on_the_relaxed_bare_face": "each element's outermost atom lies at a depth of 0.0 Å for In and 0.0 Å for Sb", "hse06_gap_eV": 0.09, "r2scan_rvv10_gap_without_spin_orbit_coupling_eV": 0.09, "spin_orbit_coupling_included": true, "bare_ionisation_energy_eV": 4.19, "bare_electron_affinity_eV": 4.11}, "film": {"formula": "ZrW2", "space_group": "Fd-3m", "lattice_lengths_A": [7.607, 7.607, 7.607], "face": "(111)", "cells_in_the_ending": 1, "outer_planes_before_relaxing": "W₃, Zr at 1.6 Å, W at 2.2 Å, Zr at 2.7 Å", "on_the_relaxed_bare_face": "each element's outermost atom lies at a depth of 0.0 Å for W and 1.5 Å for Zr", "note": "The lattice lengths are the unstrained crystal's, and the bare levels the strained film's.", "bare_work_function_eV": 5.14}, "fit": "3 cells of ZrW₂(111) on 4 of InSb(111)A, with [11-2] along [10-1], in 73.8 Å² and 102 atoms; the film is strained by −0.9% and −0.9% in the plane and +0.6% along its normal", "values": {"electron_barrier_eV": -0.06, "hole_barrier_eV": 0.15, "work_of_separation_J_per_m2": 3.05, "shortest_distance_across_A": 2.82, "interface_dipole_eV": 1.1}, "standard_errors": {"electron_barrier_eV": 0.2, "hole_barrier_eV": 0.2, "interface_dipole_eV": 0.2}, "definitions": {"electron_barrier_eV": "The substrate's conduction edge less the Fermi level.", "hole_barrier_eV": "The Fermi level less the substrate's valence edge.", "work_of_separation_J_per_m2": "The energy to part the interface into two relaxed slabs, with the film still strained.", "shortest_distance_across_A": "The shortest distance between an atom of the substrate and one of the film.", "interface_dipole_eV": "How far joining raises the film's levels against the substrate's, from where a common vacuum level puts them.", "standard_errors": "Rough allowances for tied endings, a field in a slab, charge in r²SCAN's bands or a semimetal's gap on the k-mesh. They aren't statistical, and leave out the method's own error."}, "search": ["the learned potential PET-MAD, with D3's dispersion, relaxed 48 placings of 6 pairs of endings, and has a work of separation of 2.99 J/m² for this one", "InSb(111)A is made neutral by a partly filled outer plane, and ends, before relaxing and in 4 cells of its face, in In₃, Sb₄ at 0.9 Å", "ZrW₂ ends, before relaxing and in one cell of its face, in W₃, Zr at 1.6 Å, W at 2.2 Å, Zr at 2.7 Å"], "other_endings": ["in the same DFT with ZrW₂ ending in Zr, W at 0.5 Å, Zr at 1.1 Å, W₃ at 2.7 Å, which ranks 0.41 J/m² behind: electron barrier −0.15 eV, hole barrier 0.24 eV, dipole −0.36 eV and work of separation 2.66 J/m², with a bare work function of 3.59 eV for ZrW₂ and W–In nearest across (its joined cell's furthest atom, of Sb, moved 0.71 Å; less sure, for charge in r²SCAN's own bands, a negative barrier and states deep in a bare slab's gap)", "in the same DFT with ZrW₂ ending in Zr, W₃ at 1.6 Å, which ranks 0.56 J/m² behind: electron barrier −0.03 eV, hole barrier 0.12 eV, dipole −1.24 eV and work of separation 2.77 J/m², with a bare work function of 2.84 eV for ZrW₂ and Zr–Sb nearest across (its joined cell's furthest atom, of Sb, moved 3.99 Å; less sure, for charge in r²SCAN's own bands, a negative barrier, states deep in a bare slab's gap and a rearranged joined cell)"], "bonding": "shortest distance across 2.82 Å (W–Sb, the film's atom first); contacts within 1.17 times their covalent radii and 0.7 Å of both atoms' shortest: W–Sb 24.4 per nm² at 2.82–3.08 Å, W–In 16.3 per nm² at 2.92–3.05 Å, Zr–In 1.4 per nm² at 2.96 Å, Zr–Sb 2.7 per nm² at 3.07 Å", "structure": {"cell_A": [[9.231, 0.0, 0.0], [-4.616, 7.995, 0.0], [0.0, 0.0, 50.4]], "symbols": "In Sb Sb Sb Sb In In In In Sb Sb Sb Sb In In In In Sb Sb Sb Sb In In In In Sb Sb Sb Sb In In In In Sb Sb Sb Sb In In In In Sb Sb Sb Sb In In In Zr W Zr W W W Zr W Zr W W W Zr W Zr W W W Zr W Zr W W W Zr W Zr W W W Zr W Zr W W W Zr W Zr W W W Zr W Zr W W W Zr W Zr W W W", "substrate_atoms": 48, "positions_from_the_learned_potential_A": [[9.19, 0.01, 7.59], [4.62, 7.98, 10.52], [-2.29, 3.99, 10.12], [0.0, 7.96, 10.12], [2.29, 4.0, 10.12], [2.42, 1.38, 11.18], [-0.0, 5.32, 11.17], [6.81, 1.38, 11.18], [4.62, 5.19, 11.18], [2.31, 1.33, 14.03], [0.0, 5.33, 14.03], [6.92, 1.33, 14.03], [4.62, 5.33, 14.03], [4.62, 2.66, 14.98], [2.31, 6.66, 14.98], [0.0, 2.66, 14.98], [-2.31, 6.66, 14.98], [4.62, 2.66, 17.8], [2.31, 6.66, 17.8], [0.0, 2.66, 17.8], [-2.31, 6.66, 17.8], [-2.31, 4.0, 18.74], [-4.62, 7.99, 18.74], [2.31, 4.0, 18.74], [0.0, 7.99, 18.74], [-2.31, 4.0, 21.57], [-4.62, 7.99, 21.57], [2.31, 4.0, 21.57], [0.0, 7.99, 21.57], [-0.0, 5.33, 22.51], [2.31, 1.33, 22.51], [4.62, 5.33, 22.51], [6.92, 1.33, 22.51], [-0.13, 5.28, 25.34], [2.38, 1.38, 25.31], [4.49, 5.23, 25.39], [6.8, 1.3, 25.37], [2.14, 6.6, 26.33], [4.57, 2.61, 26.7], [-2.46, 6.69, 26.1], [-0.04, 2.56, 26.08], [4.03, 7.68, 30.05], [4.29, 2.52, 29.99], [-2.01, 7.44, 28.9], [0.79, 2.55, 28.91], [-0.61, 5.0, 30.04], [1.05, 7.85, 28.78], [2.63, 5.04, 28.81], [4.09, 2.39, 42.81], [2.55, 5.05, 42.32], [1.02, 7.71, 41.82], [3.32, 3.71, 40.21], [5.62, 2.38, 40.21], [3.32, 1.05, 40.21], [1.01, 7.71, 38.54], [4.09, 2.38, 38.0], [2.55, 5.05, 37.44], [4.85, 1.05, 35.78], [2.55, 2.38, 35.77], [0.24, 6.37, 35.79], [2.56, 5.04, 34.13], [1.01, 7.71, 33.6], [4.07, 2.37, 33.06], [1.75, 6.36, 31.43], [-0.53, 7.74, 31.35], [6.4, 1.06, 31.37], [-0.52, 5.05, 42.81], [-2.06, 7.71, 42.32], [1.02, 2.38, 41.82], [-1.29, 6.37, 40.21], [1.01, 5.05, 40.21], [-1.29, 3.72, 40.21], [1.01, 2.38, 38.54], [-0.53, 5.05, 38.0], [-2.07, 7.71, 37.44], [0.24, 3.71, 35.78], [-2.06, 5.05, 35.79], [0.25, 1.05, 35.78], [-2.07, 7.72, 34.1], [1.02, 2.38, 33.56], [-0.52, 5.05, 33.07], [1.81, 1.06, 31.21], [-0.57, 2.35, 31.39], [1.82, 3.73, 31.36], [4.09, 7.71, 42.81], [7.17, 2.38, 42.32], [5.63, 5.05, 41.82], [7.94, 1.04, 40.21], [-3.61, 7.71, 40.21], [3.32, 6.38, 40.21], [5.63, 5.05, 38.54], [4.09, 7.71, 38.0], [7.16, 2.38, 37.44], [4.86, 6.38, 35.78], [2.56, 7.71, 35.79], [4.85, 3.71, 35.79], [7.16, 2.37, 34.14], [5.63, 5.04, 33.61], [4.1, 7.72, 33.08], [6.41, 3.71, 31.47], [4.07, 5.06, 31.37], [-2.87, 6.4, 31.38]], "relaxed_positions_A": [[9.19, 0.01, 7.59], [4.62, 7.98, 10.52], [-2.29, 3.99, 10.12], [0.0, 7.96, 10.12], [2.29, 4.0, 10.12], [2.42, 1.38, 11.18], [-0.0, 5.32, 11.17], [6.81, 1.38, 11.18], [4.62, 5.19, 11.18], [2.31, 1.33, 14.03], [0.0, 5.33, 14.03], [6.92, 1.33, 14.03], [4.62, 5.33, 14.03], [4.62, 2.66, 14.98], [2.31, 6.66, 14.98], [0.0, 2.66, 14.98], [-2.31, 6.66, 14.98], [4.62, 2.66, 17.8], [2.31, 6.66, 17.8], [0.0, 2.66, 17.8], [-2.31, 6.66, 17.8], [-2.31, 4.0, 18.74], [-4.62, 7.99, 18.74], [2.31, 4.0, 18.74], [0.0, 7.99, 18.74], [-2.31, 4.0, 21.57], [-4.62, 7.99, 21.57], [2.31, 4.0, 21.57], [0.0, 7.99, 21.57], [0.0, 5.33, 22.51], [2.31, 1.33, 22.51], [4.62, 5.33, 22.51], [6.92, 1.33, 22.51], [-0.11, 5.26, 25.36], [2.3, 1.29, 25.3], [4.45, 5.14, 25.4], [6.68, 1.33, 25.4], [2.19, 6.64, 26.31], [4.39, 2.54, 26.85], [-2.5, 6.6, 26.1], [-0.1, 2.52, 26.08], [4.04, 7.71, 29.96], [4.32, 2.52, 30.01], [-1.98, 7.47, 28.87], [0.83, 2.59, 28.89], [-0.6, 5.01, 30.11], [1.05, 7.77, 28.8], [2.61, 5.05, 28.79], [4.12, 2.4, 42.82], [2.58, 5.06, 42.33], [1.04, 7.73, 41.83], [3.35, 3.73, 40.22], [5.65, 2.4, 40.22], [3.35, 1.07, 40.22], [1.04, 7.73, 38.55], [4.11, 2.4, 38.01], [2.57, 5.06, 37.45], [4.88, 1.07, 35.79], [2.58, 2.4, 35.78], [0.27, 6.4, 35.79], [2.58, 5.07, 34.11], [1.04, 7.73, 33.58], [4.11, 2.39, 33.07], [1.8, 6.38, 31.4], [-0.51, 7.75, 31.35], [6.43, 1.06, 31.31], [-0.5, 5.07, 42.82], [-2.04, 7.73, 42.33], [1.04, 2.4, 41.83], [-1.26, 6.39, 40.22], [1.04, 5.06, 40.22], [-1.27, 3.73, 40.22], [1.04, 2.4, 38.55], [-0.5, 5.06, 38.01], [-2.04, 7.73, 37.45], [0.27, 3.73, 35.78], [-2.04, 5.06, 35.79], [0.27, 1.06, 35.78], [-2.04, 7.74, 34.08], [1.04, 2.4, 33.55], [-0.49, 5.07, 33.07], [1.87, 1.08, 31.18], [-0.55, 2.37, 31.36], [1.83, 3.74, 31.36], [4.12, 7.73, 42.82], [7.19, 2.4, 42.33], [5.66, 5.06, 41.83], [7.97, 1.06, 40.22], [-3.58, 7.73, 40.22], [3.35, 6.4, 40.22], [5.65, 5.06, 38.55], [4.11, 7.73, 38.01], [7.19, 2.4, 37.45], [4.89, 6.4, 35.78], [2.58, 7.73, 35.79], [4.88, 3.73, 35.8], [7.2, 2.39, 34.12], [5.65, 5.07, 33.59], [4.14, 7.75, 33.03], [6.41, 3.71, 31.49], [4.11, 5.07, 31.3], [-2.85, 6.42, 31.35]], "largest_force_eV_per_A": 0.055}, "notes_on_the_results": {"warnings": ["Alone, the slab of InSb carries a field, by which its bare levels were moved 0.19 eV.", "Alone, the slab of InSb has states deep in its gap, as a face that isn't fully reconstructed does. Its bare levels, the dipole and the work may therefore be far from a real surface's, and so may the line-up where the crystals hardly bond.", "r²SCAN inverts InSb's bands, at least with spin–orbit coupling, so its shifts are those of its p and s levels at Γ, which were told apart once beforehand. Its edges are less sure for that.", "The Fermi level has reached r²SCAN's own conduction band, whose carriers hold it back, so the barriers are less sure. The edges are read just behind the relaxed atoms.", "A negative barrier's size isn't reliable, since the edges were corrected after the charge had settled, and the k-mesh misses the band's extremum. It means that there is little or no barrier, and that the other is about the gap.", "The joined cell has rearranged, moving an atom of Sb in InSb by 2.2 Å, and another search could end elsewhere."]}, "run_times": ["structure search with the learned potential PET-MAD and D3 (102 atoms): 341 s on 16 vCPUs (AMD EPYC).", "r²SCAN+rVV10 potentials and edges of a bulk crystal in our DFT code (2 atoms): 5 s on 16 vCPUs (AMD EPYC).", "HSE06 band edges of a bulk crystal in our DFT code (2 atoms): 6 s on 16 vCPUs (AMD EPYC).", "r²SCAN+rVV10 relaxation of a slab in our DFT code, 7 runs (48 to 102 atoms): 39 to 425 s each on 16 vCPUs (AMD EPYC, Intel Xeon).", "r²SCAN+rVV10 single point of a slab in our DFT code, 7 runs (48 to 102 atoms): 46 to 751 s each on 16 vCPUs (Intel Xeon)."]}